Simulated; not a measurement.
{"material": "C2/m Al₂O₃(100) on I-42d AgGaS₂(101)", "family": "junctions of semiconductors and insulators", "design": {"substrate": "AgGaS2", "film": "Al2O3 C2/m", "fit": 1}, "method": "One abrupt interface between two stoichiometric slabs in vacuum, at 0 K, with the film strained to the substrate. Indices are on the axes of each space group's standard setting. Each crystal was relaxed beforehand in r²SCAN+rVV10 in VASP. The learned potential PET-MAD ranked its faces and endings, and with D3 chose the arrangement, and but for magnetic metals and some other magnets set the film's thinning and inner displacements and each slab's far face, which DFT holds as they are. r²SCAN+rVV10 in our DFT code (PAW, 480 eV, dipole correction) relaxed up to 6 Å on each side of the interface, and the same atoms of each slab alone, for up to three pairs of endings. The values are those of the pair with the highest work of separation less the cost of its two cuts, which is the potential's less what the bare slabs gain in DFT. Band edges are those of the unstrained bulk crystals in HSE06, plus any spin–orbit shift from r²SCAN in VASP, lined up by the atoms' potentials in each slab's middle, and followed to the interface along any field there.", "check_against_measurements": {"summary": "The valence offsets were compared with published measurements on 103 pairs, whatever face was measured, and the conduction offsets on 40, many of them derived from measured gaps. They were 0.91 and 0.93 eV off (root mean square). Half of the valence offsets were within 0.38 eV, but 19 missed by over 1 eV, and the worst by 3.9 eV. Sorted afterwards, those with a face that is said to be made neutral by a partly filled plane, or with a warning of a field, did no better than predicting no change, and those with a gap of over 6 eV were about 1.2 eV off. The work and the dipole are unchecked. About a fifth of the library was added after this comparison: most of its magnets, ordered alloys and semimetals, every crystal of over 24 atoms, and those with Pr, Nd or a noble gas.", "properties": {"valence offset": {"bar": "missed, with a mean error in a change of 0.92 eV, against a bar of 0.35 and 1.76 for predicting no change", "least_change_taken_as_resolved": "0.95 eV"}, "conduction offset": {"bar": "missed, with a mean error in a change of 0.70 eV, against a bar of 0.35 and 1.42 for predicting no change", "least_change_taken_as_resolved": "0.95 eV"}}}, "known_limit": "Our DFT code often warns that a k-mesh, which is shifted off Γ, lacks the crystal's symmetry. For 107 bulk crystals with that warning, the HSE06 gaps were within 0.1 eV of VASP's. Its effect on the slabs is untested.", "warnings": ["Nothing tests how far the two crystals would react in time, or whether this interface could be grown. Other faces, endings or oxygen contents can give very different values."], "substrate": {"formula": "AgGaS2", "space_group": "I-42d", "lattice_lengths_A": [5.735, 5.735, 10.313], "face": "(101)", "cells_in_the_ending": 1, "outer_planes_before_relaxing": "S, Ga at 0.4 Å, S at 1.1 Å, Ga at 1.7 Å", "on_the_relaxed_bare_face": "each element's outermost atom lies at a depth of 0.0 Å for S, 1.0 Å for Ga and 2.8 Å for Ag", "hse06_gap_eV": 2.27, "r2scan_rvv10_gap_without_spin_orbit_coupling_eV": 1.56, "spin_orbit_coupling_included": true, "bare_ionisation_energy_eV": 6.58, "bare_electron_affinity_eV": 4.31}, "film": {"formula": "Al2O3", "space_group": "C2/m", "lattice_lengths_A": [11.754, 2.903, 5.61], "face": "(100)", "cells_in_the_ending": 1, "outer_planes_before_relaxing": "AlO₂, Al at 0.9 Å, O₂ at 2.0 Å", "on_the_relaxed_bare_face": "each element's outermost atom lies at a depth of 0.0 Å for O and 0.3 Å for Al", "note": "The lattice lengths are the unstrained crystal's, and the bare levels the strained film's.", "hse06_gap_eV": 6.64, "r2scan_rvv10_gap_without_spin_orbit_coupling_eV": 5.57, "spin_orbit_coupling_included": false, "bare_ionisation_energy_eV": 7.89, "bare_electron_affinity_eV": 1.25}, "fit": "4 cells of Al₂O₃(100) on 2 of AgGaS₂(101), with [001] along [010], in 67.7 Å² and 240 atoms; the film is strained by +2.2% and +1.6% in the plane and −1.9% along its normal", "values": {"valence_offset_eV": -2.66, "conduction_offset_eV": 1.7, "work_of_separation_J_per_m2": 0.45, "shortest_distance_across_A": 1.98, "interface_dipole_eV": -1.35, "alignment": "straddling (type I), with the lower conduction edge in AgGaS₂ and the higher valence edge in AgGaS₂"}, "standard_errors": {}, "definitions": {"valence_offset_eV": "The film's valence edge less the substrate's.", "conduction_offset_eV": "The film's conduction edge less the substrate's.", "work_of_separation_J_per_m2": "The energy to part the interface into two relaxed slabs, with the film still strained.", "shortest_distance_across_A": "The shortest distance between an atom of the substrate and one of the film.", "interface_dipole_eV": "How far joining raises the film's levels against the substrate's, from where a common vacuum level puts them."}, "search": ["the learned potential PET-MAD, with D3's dispersion, relaxed 32 placings of 2 pairs of endings, and has a work of separation of 0.45 J/m² for this one", "AgGaS₂ ends, before relaxing and in one cell of its face, in S, Ga at 0.4 Å, S at 1.1 Å, Ga at 1.7 Å", "Al₂O₃ ends, before relaxing and in one cell of its face, in AlO₂, Al at 0.9 Å, O₂ at 2.0 Å"], "other_endings": ["in the same DFT with AgGaS₂ ending in Ag, S at 0.6 Å, Ag at 1.3 Å, S at 2.1 Å, which ranks 0.07 J/m² behind: valence offset −2.00 eV, conduction offset +2.37 eV, dipole −0.33 eV and work of separation 0.38 J/m², with a bare ionisation energy of 6.22 eV for AgGaS₂ and O–Ag nearest across (its joined cell's furthest atom, of Ag, moved 0.76 Å)"], "bonding": "shortest distance across 1.98 Å (O–Ga, the film's atom first); contacts within 1.17 times their covalent radii and 0.7 Å of both atoms' shortest: O–Ga 3.0 per nm² at 1.98–2.14 Å, Al–S 1.5 per nm² at 2.35 Å", "structure": {"cell_A": [[5.735, 0.0, 0.0], [0.0, 11.8, 0.0], [0.0, 0.0, 60.48]], "symbols": "Ag S Ag S Ga S Ga S Ag S Ag S Ga S Ga S Ag S Ag S Ga S Ga S Ag S Ag S Ga S Ga S Ag S Ag S Ga S Ga S Ag S Ag S Ga S Ga S Ag S Ag S Ga S Ga S Ag S Ag S Ga S Ga S Ag S Ag S Ga S Ga S Ag S Ag S Ga S Ga S O O Al Al O O Al Al O O O O Al Al O O Al Al O O O O Al Al O O Al Al O O O O Al Al O O Al Al O O O O Al Al O O Al Al O O O O Al Al O O Al Al O O O O Al Al O O Al Al O O O O Al Al O O Al Al O O O O Al Al O O Al Al O O O O Al Al O O Al Al O O O O Al Al O O Al Al O O O O Al Al O O Al Al O O O O Al Al O O Al Al O O O O Al Al O O Al Al O O O O Al Al O O Al Al O O O O Al Al O O Al Al O O", "substrate_atoms": 80, "positions_from_the_learned_potential_A": [[2.69, 4.28, 7.6], [0.87, 5.69, 7.14], [5.45, 1.11, 8.39], [4.42, 3.37, 8.92], [0.08, 5.21, 9.18], [1.68, 1.09, 9.91], [2.86, 2.94, 10.56], [1.43, 4.65, 10.98], [0.02, 0.66, 11.78], [4.08, 2.48, 12.42], [5.73, 4.3, 13.05], [1.43, 0.33, 13.87], [2.87, 2.05, 14.3], [1.65, 3.87, 14.93], [2.87, 5.69, 15.56], [4.3, 1.51, 15.99], [5.73, 3.44, 16.81], [4.08, 5.26, 17.44], [2.87, 1.19, 18.06], [1.43, 3.12, 18.88], [2.87, 4.83, 19.32], [4.52, 0.76, 19.94], [5.73, 2.58, 20.57], [4.3, 4.3, 21.01], [2.87, 0.33, 21.82], [1.22, 2.15, 22.45], [2.87, 3.97, 23.08], [4.3, 0.0, 23.89], [5.73, 1.72, 24.33], [4.52, 3.54, 24.95], [5.73, 5.37, 25.58], [1.48, 1.23, 26.0], [2.98, 3.14, 26.99], [1.18, 4.89, 27.45], [0.19, 0.68, 28.09], [4.45, 2.59, 29.01], [0.01, 4.45, 29.37], [1.66, 0.31, 30.12], [2.77, 2.23, 30.5], [1.69, 4.13, 30.77], [5.55, 10.18, 7.6], [3.74, 11.59, 7.14], [2.59, 7.01, 8.39], [1.55, 9.27, 8.92], [2.95, 11.11, 9.18], [4.55, 6.99, 9.91], [5.73, 8.84, 10.56], [4.29, 10.55, 10.98], [2.89, 6.56, 11.78], [1.22, 8.38, 12.42], [2.87, 10.2, 13.05], [4.3, 6.23, 13.87], [5.73, 7.95, 14.3], [4.52, 9.77, 14.93], [5.73, 11.59, 15.56], [1.43, 7.41, 15.99], [2.87, 9.34, 16.81], [1.22, 11.16, 17.44], [5.73, 7.09, 18.06], [4.3, 9.02, 18.88], [5.73, 10.73, 19.32], [1.65, 6.66, 19.94], [2.87, 8.48, 20.57], [1.43, 10.2, 21.01], [5.73, 6.23, 21.82], [4.08, 8.05, 22.45], [5.73, 9.87, 23.08], [1.43, 5.9, 23.89], [2.87, 7.62, 24.33], [1.65, 9.44, 24.95], [2.87, 11.27, 25.58], [4.34, 7.11, 26.02], [0.09, 9.01, 26.96], [4.09, 10.83, 27.41], [3.06, 6.48, 28.09], [1.66, 8.48, 28.91], [2.87, 10.38, 29.29], [4.55, 6.25, 30.14], [0.1, 8.07, 30.49], [4.68, 9.99, 30.56], [4.84, 6.67, 53.34], [1.57, 6.67, 53.32], [0.33, 5.2, 53.08], [3.21, 6.67, 52.55], [3.22, 5.19, 51.56], [0.31, 5.2, 51.27], [0.35, 6.67, 50.33], [3.12, 5.19, 49.69], [1.94, 6.67, 49.6], [4.49, 6.67, 49.5], [3.28, 5.2, 47.77], [0.12, 8.15, 47.64], [4.66, 6.68, 47.6], [1.71, 5.21, 46.88], [1.77, 6.68, 45.92], [4.54, 6.67, 45.75], [4.59, 5.19, 44.79], [1.64, 6.67, 44.07], [0.45, 5.2, 44.03], [3.02, 8.16, 43.91], [1.82, 6.67, 42.17], [4.39, 6.68, 42.05], [3.2, 5.2, 42.0], [0.25, 6.68, 41.28], [0.31, 5.2, 40.32], [3.08, 5.19, 40.16], [3.14, 6.67, 39.2], [0.19, 5.2, 38.48], [4.73, 6.67, 38.43], [1.57, 6.68, 38.31], [0.37, 5.2, 36.56], [2.92, 8.15, 36.45], [1.74, 6.68, 36.39], [4.52, 5.23, 35.72], [4.61, 6.7, 34.76], [1.67, 6.66, 34.52], [1.77, 8.1, 33.51], [4.55, 6.6, 32.92], [3.41, 8.13, 32.78], [0.31, 7.94, 32.43], [4.84, 9.62, 53.34], [1.57, 9.62, 53.32], [0.33, 8.15, 53.08], [3.21, 9.62, 52.55], [3.22, 8.14, 51.56], [0.31, 8.15, 51.27], [0.35, 9.62, 50.33], [3.12, 8.14, 49.69], [1.94, 9.62, 49.6], [4.49, 9.62, 49.5], [3.28, 8.15, 47.77], [0.12, 11.1, 47.64], [4.66, 9.63, 47.6], [1.71, 8.16, 46.88], [1.77, 9.63, 45.92], [4.54, 9.62, 45.75], [4.59, 8.14, 44.79], [1.64, 9.62, 44.07], [0.45, 8.15, 44.03], [3.02, 11.11, 43.91], [1.82, 9.62, 42.17], [4.39, 9.63, 42.05], [3.2, 8.15, 42.0], [0.25, 9.63, 41.28], [0.31, 8.15, 40.32], [3.08, 8.14, 40.16], [3.14, 9.62, 39.2], [0.19, 8.15, 38.48], [4.73, 9.62, 38.43], [1.57, 9.63, 38.31], [0.36, 8.16, 36.57], [2.89, 11.08, 36.43], [1.72, 9.61, 36.39], [4.52, 8.17, 35.7], [4.55, 9.62, 34.72], [1.61, 9.57, 34.48], [1.58, 11.12, 33.62], [4.37, 9.79, 32.88], [3.19, 11.2, 32.88], [5.69, 11.19, 32.91], [4.84, 0.77, 53.34], [1.57, 0.77, 53.32], [0.33, 11.1, 53.08], [3.21, 0.77, 52.55], [3.22, 11.1, 51.56], [0.31, 11.1, 51.27], [0.35, 0.77, 50.33], [3.12, 11.09, 49.69], [1.94, 0.77, 49.6], [4.49, 0.77, 49.5], [3.28, 11.1, 47.77], [0.12, 2.25, 47.64], [4.66, 0.78, 47.6], [1.71, 11.11, 46.88], [1.77, 0.78, 45.92], [4.54, 0.77, 45.75], [4.59, 11.09, 44.79], [1.64, 0.77, 44.07], [0.45, 11.1, 44.03], [3.02, 2.26, 43.91], [1.82, 0.77, 42.17], [4.39, 0.78, 42.05], [3.2, 11.1, 42.0], [0.25, 0.78, 41.28], [0.31, 11.1, 40.32], [3.08, 11.09, 40.16], [3.14, 0.77, 39.2], [0.19, 11.1, 38.48], [4.73, 0.77, 38.43], [1.57, 0.78, 38.31], [0.35, 11.09, 36.55], [2.9, 2.26, 36.54], [1.73, 0.78, 36.41], [4.5, 11.09, 35.71], [4.48, 0.82, 34.85], [1.6, 0.83, 34.55], [1.56, 2.25, 33.51], [4.49, 0.78, 33.06], [3.18, 2.18, 32.55], [5.64, 2.25, 32.8], [4.84, 3.72, 53.34], [1.57, 3.72, 53.32], [0.33, 2.25, 53.08], [3.21, 3.72, 52.55], [3.22, 2.24, 51.56], [0.31, 2.25, 51.27], [0.35, 3.72, 50.33], [3.12, 2.24, 49.69], [1.94, 3.72, 49.6], [4.49, 3.72, 49.5], [3.28, 2.25, 47.77], [0.12, 5.2, 47.64], [4.66, 3.73, 47.6], [1.71, 2.26, 46.88], [1.77, 3.73, 45.92], [4.54, 3.72, 45.75], [4.59, 2.24, 44.79], [1.64, 3.72, 44.07], [0.45, 2.25, 44.03], [3.02, 5.21, 43.91], [1.82, 3.72, 42.17], [4.39, 3.73, 42.05], [3.2, 2.25, 42.0], [0.25, 3.73, 41.28], [0.31, 2.25, 40.32], [3.08, 2.24, 40.16], [3.14, 3.72, 39.2], [0.19, 2.25, 38.48], [4.73, 3.72, 38.43], [1.57, 3.73, 38.31], [0.37, 2.25, 36.6], [2.92, 5.21, 36.46], [1.73, 3.73, 36.41], [4.49, 2.26, 35.84], [4.52, 3.69, 34.85], [1.65, 3.68, 34.52], [1.68, 5.17, 33.55], [4.58, 3.78, 33.07], [3.34, 5.17, 32.89], [0.02, 5.17, 32.88]], "relaxed_positions_A": [[2.69, 4.28, 7.6], [0.87, 5.69, 7.14], [5.45, 1.11, 8.39], [4.42, 3.37, 8.92], [0.08, 5.21, 9.18], [1.68, 1.09, 9.91], [2.86, 2.94, 10.56], [1.43, 4.65, 10.98], [0.02, 0.66, 11.78], [4.08, 2.48, 12.42], [5.73, 4.3, 13.05], [1.43, 0.33, 13.87], [2.87, 2.05, 14.3], [1.65, 3.87, 14.93], [2.87, 5.69, 15.56], [4.3, 1.51, 15.99], [5.73, 3.44, 16.81], [4.08, 5.26, 17.44], [2.87, 1.19, 18.06], [1.43, 3.12, 18.88], [2.87, 4.83, 19.32], [4.52, 0.76, 19.94], [5.73, 2.58, 20.57], [4.3, 4.3, 21.01], [2.87, 0.33, 21.82], [1.22, 2.15, 22.45], [2.87, 3.97, 23.08], [4.3, 0.0, 23.89], [5.73, 1.72, 24.33], [4.52, 3.54, 24.95], [5.73, 5.37, 25.58], [1.48, 1.22, 26.01], [3.0, 3.13, 26.99], [1.18, 4.88, 27.44], [0.2, 0.67, 28.1], [4.46, 2.58, 29.02], [0.01, 4.45, 29.36], [1.65, 0.29, 30.15], [2.76, 2.22, 30.48], [1.7, 4.12, 30.76], [5.55, 10.18, 7.6], [3.74, 11.59, 7.14], [2.59, 7.01, 8.39], [1.55, 9.27, 8.92], [2.95, 11.11, 9.18], [4.55, 6.99, 9.91], [5.73, 8.84, 10.56], [4.29, 10.55, 10.98], [2.89, 6.56, 11.78], [1.22, 8.38, 12.42], [2.87, 10.2, 13.05], [4.3, 6.23, 13.87], [5.73, 7.95, 14.3], [4.52, 9.77, 14.93], [5.73, 11.59, 15.56], [1.43, 7.41, 15.99], [2.87, 9.34, 16.81], [1.22, 11.16, 17.44], [5.73, 7.09, 18.06], [4.3, 9.02, 18.88], [5.73, 10.73, 19.32], [1.65, 6.66, 19.94], [2.87, 8.48, 20.57], [1.43, 10.2, 21.01], [5.73, 6.23, 21.82], [4.08, 8.05, 22.45], [5.73, 9.87, 23.08], [1.43, 5.9, 23.89], [2.87, 7.62, 24.33], [1.65, 9.44, 24.95], [2.87, 11.27, 25.58], [4.34, 7.11, 26.02], [0.1, 9.02, 26.96], [4.09, 10.82, 27.41], [3.05, 6.48, 28.09], [1.65, 8.48, 28.92], [2.87, 10.37, 29.28], [4.54, 6.24, 30.15], [0.08, 8.07, 30.48], [4.68, 9.99, 30.57], [4.83, 6.67, 53.35], [1.56, 6.67, 53.33], [0.33, 5.19, 53.09], [3.2, 6.67, 52.56], [3.22, 5.19, 51.57], [0.3, 5.19, 51.28], [0.34, 6.67, 50.34], [3.12, 5.19, 49.7], [1.94, 6.66, 49.61], [4.49, 6.67, 49.51], [3.28, 5.19, 47.78], [0.11, 8.15, 47.65], [4.66, 6.67, 47.61], [1.71, 5.2, 46.89], [1.76, 6.68, 45.93], [4.53, 6.66, 45.77], [4.59, 5.19, 44.81], [1.64, 6.67, 44.08], [0.45, 5.19, 44.04], [3.02, 8.15, 43.92], [1.82, 6.67, 42.18], [4.39, 6.67, 42.06], [3.2, 5.2, 42.02], [0.25, 6.68, 41.29], [0.31, 5.2, 40.33], [3.08, 5.19, 40.17], [3.13, 6.66, 39.21], [0.18, 5.19, 38.49], [4.73, 6.67, 38.44], [1.56, 6.68, 38.32], [0.37, 5.2, 36.58], [2.92, 8.15, 36.46], [1.74, 6.67, 36.4], [4.51, 5.22, 35.72], [4.6, 6.7, 34.77], [1.66, 6.66, 34.53], [1.76, 8.1, 33.52], [4.55, 6.6, 32.93], [3.4, 8.13, 32.8], [0.3, 7.94, 32.44], [4.83, 9.62, 53.35], [1.56, 9.62, 53.33], [0.33, 8.14, 53.09], [3.2, 9.62, 52.56], [3.22, 8.14, 51.57], [0.3, 8.14, 51.28], [0.34, 9.62, 50.34], [3.12, 8.14, 49.7], [1.94, 9.61, 49.61], [4.49, 9.62, 49.51], [3.28, 8.14, 47.78], [0.11, 11.1, 47.65], [4.66, 9.62, 47.61], [1.71, 8.15, 46.89], [1.76, 9.63, 45.93], [4.53, 9.61, 45.77], [4.59, 8.14, 44.81], [1.64, 9.62, 44.08], [0.45, 8.14, 44.04], [3.02, 11.1, 43.92], [1.82, 9.62, 42.18], [4.39, 9.62, 42.06], [3.2, 8.15, 42.02], [0.25, 9.63, 41.29], [0.31, 8.15, 40.33], [3.08, 8.14, 40.17], [3.13, 9.61, 39.21], [0.18, 8.14, 38.49], [4.73, 9.62, 38.44], [1.56, 9.63, 38.32], [0.36, 8.16, 36.58], [2.89, 11.08, 36.44], [1.72, 9.61, 36.39], [4.52, 8.16, 35.71], [4.55, 9.62, 34.73], [1.61, 9.57, 34.5], [1.58, 11.12, 33.63], [4.37, 9.78, 32.89], [3.19, 11.19, 32.89], [5.7, 11.18, 32.93], [4.83, 0.77, 53.35], [1.56, 0.77, 53.33], [0.33, 11.09, 53.09], [3.2, 0.77, 52.56], [3.22, 11.09, 51.57], [0.3, 11.09, 51.28], [0.34, 0.77, 50.34], [3.12, 11.09, 49.7], [1.94, 0.76, 49.61], [4.49, 0.77, 49.51], [3.28, 11.09, 47.78], [0.11, 2.25, 47.65], [4.66, 0.77, 47.61], [1.71, 11.1, 46.89], [1.76, 0.77, 45.93], [4.53, 0.76, 45.77], [4.59, 11.09, 44.81], [1.64, 0.77, 44.08], [0.45, 11.09, 44.04], [3.02, 2.25, 43.92], [1.82, 0.77, 42.18], [4.39, 0.77, 42.06], [3.2, 11.1, 42.02], [0.25, 0.78, 41.29], [0.31, 11.1, 40.33], [3.08, 11.09, 40.17], [3.13, 0.76, 39.21], [0.18, 11.09, 38.49], [4.73, 0.77, 38.44], [1.56, 0.78, 38.32], [0.35, 11.09, 36.57], [2.9, 2.25, 36.55], [1.73, 0.78, 36.42], [4.5, 11.09, 35.72], [4.48, 0.82, 34.86], [1.6, 0.83, 34.56], [1.57, 2.25, 33.52], [4.49, 0.78, 33.06], [3.18, 2.19, 32.57], [5.65, 2.25, 32.81], [4.83, 3.72, 53.35], [1.56, 3.72, 53.33], [0.33, 2.24, 53.09], [3.2, 3.72, 52.56], [3.22, 2.24, 51.57], [0.3, 2.24, 51.28], [0.34, 3.72, 50.34], [3.12, 2.24, 49.7], [1.94, 3.71, 49.61], [4.49, 3.72, 49.51], [3.28, 2.24, 47.78], [0.11, 5.2, 47.65], [4.66, 3.72, 47.61], [1.71, 2.25, 46.89], [1.76, 3.72, 45.93], [4.53, 3.71, 45.77], [4.59, 2.24, 44.81], [1.64, 3.72, 44.08], [0.45, 2.24, 44.04], [3.02, 5.2, 43.92], [1.82, 3.72, 42.18], [4.39, 3.72, 42.06], [3.2, 2.25, 42.02], [0.25, 3.73, 41.29], [0.31, 2.25, 40.33], [3.08, 2.24, 40.17], [3.13, 3.71, 39.21], [0.18, 2.24, 38.49], [4.73, 3.72, 38.44], [1.56, 3.73, 38.32], [0.37, 2.25, 36.61], [2.92, 5.21, 36.47], [1.73, 3.73, 36.41], [4.49, 2.26, 35.84], [4.52, 3.69, 34.85], [1.65, 3.68, 34.54], [1.67, 5.16, 33.56], [4.57, 3.77, 33.06], [3.33, 5.17, 32.91], [0.02, 5.17, 32.89]], "largest_force_eV_per_A": 0.07}, "run_times": ["structure search with the learned potential PET-MAD and D3 (240 atoms): 550 s on 16 vCPUs (Intel Xeon).", "r²SCAN+rVV10 potentials and edges of a bulk crystal in our DFT code, 2 runs (8 to 10 atoms): 5 to 6 s each on 16 vCPUs (AMD EPYC, Intel Xeon).", "HSE06 band edges of a bulk crystal in our DFT code, 2 runs (8 to 10 atoms): 11 to 27 s each on 16 vCPUs (AMD EPYC, Intel Xeon).", "r²SCAN+rVV10 relaxation of a slab in our DFT code, 5 runs (80 to 240 atoms): 42 to 684 s each on 16 vCPUs (AMD EPYC, Intel Xeon).", "r²SCAN+rVV10 single point of a slab in our DFT code, 5 runs (80 to 240 atoms): 34 to 422 s each on 16 vCPUs (AMD EPYC, Intel Xeon)."]}